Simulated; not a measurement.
{"material": "P-6m2 InSe(0001) on P4₁2₁2 SiO₂(001)", "family": "junctions of semiconductors and insulators", "design": {"substrate": "SiO2 P4_12_12", "film": "InSe P-6m2", "fit": 1}, "method": "One abrupt interface between two stoichiometric slabs in vacuum, at 0 K, with the film strained to the substrate. Indices are on the axes of each space group's standard setting. Each crystal was relaxed beforehand in r²SCAN+rVV10 in VASP. The learned potential PET-MAD ranked its faces and endings, and with D3 chose the arrangement, and but for magnetic metals and some other magnets set the film's thinning and inner displacements and each slab's far face, which DFT holds as they are. r²SCAN+rVV10 in our DFT code (PAW, 480 eV, dipole correction) relaxed up to 6 Å on each side of the interface, and the same atoms of each slab alone, for up to three pairs of endings. The values are those of the pair with the highest work of separation less the cost of its two cuts, which is the potential's less what the bare slabs gain in DFT. Band edges are those of the unstrained bulk crystals in HSE06, plus any spin–orbit shift from r²SCAN in VASP, lined up by the atoms' potentials in each slab's middle, and followed to the interface along any field there.", "check_against_measurements": {"summary": "The valence offsets were compared with published measurements on 103 pairs, whatever face was measured, and the conduction offsets on 40, many of them derived from measured gaps. They were 0.91 and 0.93 eV off (root mean square). Half of the valence offsets were within 0.38 eV, but 19 missed by over 1 eV, and the worst by 3.9 eV. Sorted afterwards, those with a face that is said to be made neutral by a partly filled plane, or with a warning of a field, did no better than predicting no change, and those with a gap of over 6 eV were about 1.2 eV off. The work and the dipole are unchecked. About a fifth of the library was added after this comparison: most of its magnets, ordered alloys and semimetals, every crystal of over 24 atoms, and those with Pr, Nd or a noble gas.", "properties": {"valence offset": {"bar": "missed, with a mean error in a change of 0.92 eV, against a bar of 0.35 and 1.76 for predicting no change", "least_change_taken_as_resolved": "0.95 eV"}, "conduction offset": {"bar": "missed, with a mean error in a change of 0.70 eV, against a bar of 0.35 and 1.42 for predicting no change", "least_change_taken_as_resolved": "0.95 eV"}}}, "warnings": ["Nothing tests how far the two crystals would react in time, or whether this interface could be grown. Other faces, endings or oxygen contents can give very different values."], "caution": "Some of these results are doubtful; see the notes after them.", "substrate": {"formula": "SiO2", "space_group": "P4_12_12", "lattice_lengths_A": [4.954, 4.954, 6.855], "face": "(001)", "cells_in_the_ending": 1, "outer_planes_before_relaxing": "O, Si at 0.4 Å, O at 0.9 Å, O at 1.7 Å", "on_the_relaxed_bare_face": "each element's outermost atom lies at a depth of 0.0 Å for O and 1.4 Å for Si", "hse06_gap_eV": 7.56, "r2scan_rvv10_gap_without_spin_orbit_coupling_eV": 6.27, "spin_orbit_coupling_included": false, "bare_ionisation_energy_eV": 11.28, "bare_electron_affinity_eV": 3.72}, "film": {"formula": "InSe", "space_group": "P-6m2", "lattice_lengths_A": [4.026, 4.026, 16.891], "face": "(0001)", "cells_in_the_ending": 1, "outer_planes_before_relaxing": "Se, In at 1.3 Å", "on_the_relaxed_bare_face": "each element's outermost atom lies at a depth of 0.0 Å for Se and 1.2 Å for In", "note": "The lattice lengths are the unstrained crystal's, and the bare levels the strained film's.", "hse06_gap_eV": 1.1, "r2scan_rvv10_gap_without_spin_orbit_coupling_eV": 0.79, "spin_orbit_coupling_included": true, "bare_ionisation_energy_eV": 5.7, "bare_electron_affinity_eV": 4.6}, "fit": "5 cells of InSe(0001) on 3 of SiO₂(001), with [10-10] along [110], in 73.6 Å² and 179 atoms; the film is strained by +4.4% and +0.5% in the plane and −1.6% along its normal", "values": {"valence_offset_eV": 3.16, "conduction_offset_eV": -3.29, "work_of_separation_J_per_m2": 0.68, "shortest_distance_across_A": 2.16, "interface_dipole_eV": -2.42, "alignment": "straddling (type I), with the lower conduction edge in InSe and the higher valence edge in InSe"}, "standard_errors": {}, "definitions": {"valence_offset_eV": "The film's valence edge less the substrate's.", "conduction_offset_eV": "The film's conduction edge less the substrate's.", "work_of_separation_J_per_m2": "The energy to part the interface into two relaxed slabs, with the film still strained.", "shortest_distance_across_A": "The shortest distance between an atom of the substrate and one of the film.", "interface_dipole_eV": "How far joining raises the film's levels against the substrate's, from where a common vacuum level puts them."}, "search": ["the learned potential PET-MAD, with D3's dispersion, relaxed 32 placings of 2 pairs of endings, and has a work of separation of 0.65 J/m² for this one", "SiO₂ ends, before relaxing and in one cell of its face, in O, Si at 0.4 Å, O at 0.9 Å, O at 1.7 Å", "InSe ends, before relaxing and in one cell of its face, in Se, In at 1.3 Å"], "other_endings": ["in the same DFT with SiO₂ ending in O, Si at 1.3 Å, O at 1.7 Å, O at 2.5 Å, which ranks 0.03 J/m² behind: valence offset +3.03 eV, conduction offset −3.43 eV, dipole −2.53 eV and work of separation 0.68 J/m², with a bare ionisation energy of 11.25 eV for SiO₂ and In–O nearest across (its joined cell's furthest atom, of O, moved 2.37 Å; less sure, for states deep in a bare slab's gap, a rearranged joined cell and a rearranged bare slab)"], "bonding": "shortest distance across 2.16 Å (In–O, the film's atom first); contacts within 1.17 times their covalent radii and 0.7 Å of both atoms' shortest: In–O 1.4 per nm² at 2.16 Å, Se–Si 2.7 per nm² at 2.40–2.53 Å", "structure": {"cell_A": [[4.954, 4.954, 0.0], [-9.907, 4.954, 0.0], [0.0, 0.0, 64.0]], "symbols": "O Si O O Si O O Si O O Si O O Si O O Si O O Si O O Si O O Si O O Si O O Si O O Si O O Si O O Si O O Si O O Si O O Si O O Si O O Si O O Si O O Si O O Si O O Si O O Si O O Si O O Si O O Si O O Si O O Si O O Si O O Si O O Si O O Si O Se In In Se Se In In Se Se In In Se Se In In Se Se In In Se Se In In Se Se In In Se Se In In Se Se In In Se Se In In Se Se In In Se Se In In Se Se In In Se Se In In Se Se In In Se Se In In Se Se In In Se Se In In Se Se In In Se Se In In Se", "substrate_atoms": 99, "positions_from_the_learned_potential_A": [[-0.79, 6.26, 7.15], [-4.48, 5.9, 7.9], [-8.8, 4.43, 8.06], [-3.61, 6.87, 8.83], [-3.42, 8.41, 9.28], [-6.84, 3.67, 9.72], [-4.37, 8.73, 10.56], [-5.91, 3.99, 11.0], [-1.16, 5.53, 11.43], [-1.3, 8.0, 12.25], [-1.51, 6.47, 12.7], [-3.05, 6.26, 13.15], [-0.57, 6.13, 13.97], [-3.99, 5.92, 14.42], [-8.73, 4.38, 14.87], [-3.65, 6.86, 15.68], [-3.44, 8.39, 16.13], [-6.86, 3.65, 16.58], [-4.38, 8.73, 17.4], [-5.92, 3.99, 17.85], [-1.17, 5.52, 18.3], [-1.3, 8.0, 19.11], [-1.51, 6.47, 19.56], [-3.07, 6.29, 19.91], [-0.58, 6.13, 20.84], [-3.95, 5.94, 21.2], [-3.87, 9.33, 21.84], [-3.48, 6.83, 22.46], [-3.49, 8.33, 23.06], [-7.02, 3.87, 23.63], [-4.52, 8.34, 24.3], [-5.86, 4.51, 24.5], [-1.05, 6.22, 24.47], [-5.74, 6.26, 7.15], [0.48, 0.94, 7.9], [1.1, 4.43, 8.06], [1.34, 1.92, 8.83], [1.53, 3.46, 9.28], [3.06, 3.67, 9.72], [0.59, 3.77, 10.56], [-5.91, 8.94, 11.0], [-6.12, 5.53, 11.43], [-6.26, 8.0, 12.25], [-6.47, 6.47, 12.7], [-8.0, 6.26, 13.15], [-5.52, 6.13, 13.97], [-8.94, 5.92, 14.42], [1.17, 4.38, 14.87], [1.3, 1.91, 15.68], [1.51, 3.44, 16.13], [3.05, 3.65, 16.58], [0.57, 3.78, 17.4], [3.99, 3.99, 17.85], [-6.13, 5.52, 18.3], [-6.26, 8.0, 19.11], [-6.47, 6.47, 19.56], [-7.97, 6.22, 20.11], [-5.5, 6.17, 20.83], [0.92, 0.94, 21.32], [1.21, 4.42, 21.78], [1.09, 1.92, 22.59], [1.43, 3.43, 23.03], [2.96, 3.4, 23.5], [0.48, 3.91, 24.26], [-5.99, 7.77, 24.67], [-6.0, 6.1, 24.59], [-0.79, 1.31, 7.15], [0.48, 5.9, 7.9], [-3.85, 4.43, 8.06], [-3.61, 1.92, 8.83], [-3.42, 3.46, 9.28], [-1.89, 3.67, 9.72], [-4.37, 3.77, 10.56], [-0.95, 3.99, 11.0], [3.79, 5.53, 11.43], [-1.3, 3.05, 12.25], [-1.51, 1.51, 12.7], [1.91, 6.26, 13.15], [-0.57, 1.17, 13.97], [0.96, 5.92, 14.42], [-3.78, 4.38, 14.87], [-3.65, 1.91, 15.68], [-3.44, 3.44, 16.13], [-1.91, 3.65, 16.58], [-4.38, 3.78, 17.4], [-0.96, 3.99, 17.85], [3.78, 5.52, 18.3], [-1.3, 3.05, 19.11], [-1.51, 1.51, 19.56], [1.9, 6.26, 20.0], [-0.59, 1.13, 20.81], [0.97, 5.94, 21.28], [-3.71, 4.39, 21.56], [-3.61, 1.97, 22.51], [-3.41, 3.52, 22.89], [-1.92, 3.76, 23.45], [-4.4, 4.03, 24.06], [-0.94, 4.7, 24.33], [-6.49, 8.28, 26.1], [-3.41, 2.72, 56.85], [-0.13, 6.0, 55.63], [-0.13, 6.01, 52.84], [-3.41, 2.73, 51.63], [-5.71, 3.4, 48.54], [-3.42, 2.72, 47.32], [-3.42, 2.72, 44.53], [-5.71, 3.4, 43.32], [-3.41, 2.73, 40.23], [-0.13, 6.01, 39.01], [-0.13, 6.01, 36.22], [-3.41, 2.73, 35.01], [-5.71, 3.4, 31.92], [-3.43, 2.73, 30.75], [-3.54, 2.76, 27.94], [-5.85, 3.57, 26.7], [-6.39, 5.69, 56.85], [-3.1, 8.97, 55.63], [-8.06, 4.03, 52.84], [-6.39, 5.7, 51.63], [1.23, 1.42, 48.54], [-6.39, 5.69, 47.32], [-6.39, 5.69, 44.53], [1.22, 1.42, 43.32], [-6.38, 5.7, 40.23], [-8.05, 4.03, 39.01], [-8.06, 4.03, 36.22], [-6.39, 5.7, 35.01], [1.23, 1.42, 31.92], [-6.41, 5.7, 30.77], [-6.56, 5.75, 28.03], [1.16, 1.31, 26.65], [-2.42, 6.68, 56.85], [-4.09, 5.01, 55.63], [-4.1, 5.02, 52.84], [-2.42, 6.69, 51.63], [-4.72, 7.37, 48.54], [-2.42, 6.68, 47.32], [-2.43, 6.68, 44.53], [-4.72, 7.37, 43.32], [-2.42, 6.69, 40.23], [-4.09, 5.02, 39.01], [-4.1, 5.02, 36.22], [-2.42, 6.69, 35.01], [-4.72, 7.37, 31.92], [-2.38, 6.68, 30.77], [-2.06, 6.4, 28.01], [-4.39, 7.05, 27.31], [0.55, 3.71, 56.85], [-1.12, 2.04, 55.63], [-1.12, 2.05, 52.84], [0.55, 3.72, 51.63], [-1.74, 4.39, 48.54], [0.55, 3.71, 47.32], [0.54, 3.71, 44.53], [-1.75, 4.39, 43.32], [0.55, 3.72, 40.23], [-1.12, 2.05, 39.01], [-1.12, 2.05, 36.22], [0.55, 3.72, 35.01], [-1.74, 4.39, 31.92], [0.57, 3.7, 30.7], [0.69, 3.58, 27.89], [-1.63, 4.17, 26.71], [4.51, 4.7, 56.85], [2.84, 3.03, 55.63], [2.84, 3.04, 52.84], [4.51, 4.71, 51.63], [2.22, 5.38, 48.54], [4.51, 4.7, 47.32], [4.5, 4.7, 44.53], [2.22, 5.39, 43.32], [4.52, 4.71, 40.23], [2.84, 3.04, 39.01], [2.84, 3.04, 36.22], [4.51, 4.71, 35.01], [2.22, 5.38, 31.92], [4.49, 4.71, 30.54], [4.34, 4.54, 27.63], [1.96, 5.57, 26.72]], "relaxed_positions_A": [[-0.79, 6.26, 7.15], [-4.48, 5.9, 7.9], [-8.8, 4.43, 8.06], [-3.61, 6.87, 8.83], [-3.42, 8.41, 9.28], [-6.84, 3.67, 9.72], [-4.37, 8.73, 10.56], [-5.91, 3.99, 11.0], [-1.16, 5.53, 11.43], [-1.3, 8.0, 12.25], [-1.51, 6.47, 12.7], [-3.05, 6.26, 13.15], [-0.57, 6.13, 13.97], [-3.99, 5.92, 14.42], [-8.73, 4.38, 14.87], [-3.65, 6.86, 15.68], [-3.44, 8.39, 16.13], [-6.86, 3.65, 16.58], [-4.38, 8.73, 17.4], [-5.92, 3.99, 17.85], [-1.17, 5.52, 18.3], [-1.3, 8.0, 19.11], [-1.51, 6.47, 19.56], [-3.07, 6.29, 19.9], [-0.58, 6.12, 20.83], [-3.95, 5.94, 21.2], [-3.86, 9.32, 21.82], [-3.48, 6.83, 22.45], [-3.49, 8.33, 23.05], [-7.02, 3.87, 23.63], [-4.53, 8.36, 24.28], [-5.86, 4.51, 24.5], [-1.05, 6.21, 24.44], [-5.74, 6.26, 7.15], [0.48, 0.94, 7.9], [1.1, 4.43, 8.06], [1.34, 1.92, 8.83], [1.53, 3.46, 9.28], [3.06, 3.67, 9.72], [0.59, 3.77, 10.56], [-5.91, 8.94, 11.0], [-6.12, 5.53, 11.43], [-6.26, 8.0, 12.25], [-6.47, 6.47, 12.7], [-8.0, 6.26, 13.15], [-5.52, 6.13, 13.97], [-8.94, 5.92, 14.42], [1.17, 4.38, 14.87], [1.3, 1.91, 15.68], [1.51, 3.44, 16.13], [3.05, 3.65, 16.58], [0.57, 3.78, 17.4], [3.99, 3.99, 17.85], [-6.13, 5.52, 18.3], [-6.26, 8.0, 19.11], [-6.47, 6.47, 19.56], [-7.98, 6.22, 20.1], [-5.5, 6.16, 20.83], [0.92, 0.93, 21.32], [1.2, 4.42, 21.77], [1.1, 1.91, 22.58], [1.43, 3.42, 23.03], [2.96, 3.41, 23.5], [0.47, 3.9, 24.26], [-5.99, 7.77, 24.66], [-6.0, 6.11, 24.57], [-0.79, 1.31, 7.15], [0.48, 5.9, 7.9], [-3.85, 4.43, 8.06], [-3.61, 1.92, 8.83], [-3.42, 3.46, 9.28], [-1.89, 3.67, 9.72], [-4.37, 3.77, 10.56], [-0.95, 3.99, 11.0], [3.79, 5.53, 11.43], [-1.3, 3.05, 12.25], [-1.51, 1.51, 12.7], [1.91, 6.26, 13.15], [-0.57, 1.17, 13.97], [0.96, 5.92, 14.42], [-3.78, 4.38, 14.87], [-3.65, 1.91, 15.68], [-3.44, 3.44, 16.13], [-1.91, 3.65, 16.58], [-4.38, 3.78, 17.4], [-0.96, 3.99, 17.85], [3.78, 5.52, 18.3], [-1.3, 3.05, 19.11], [-1.51, 1.51, 19.56], [1.9, 6.26, 20.0], [-0.59, 1.12, 20.81], [0.97, 5.94, 21.28], [-3.71, 4.38, 21.55], [-3.61, 1.97, 22.51], [-3.42, 3.52, 22.88], [-1.92, 3.75, 23.44], [-4.4, 4.04, 24.06], [-0.95, 4.69, 24.33], [-6.48, 8.26, 26.1], [-3.39, 2.72, 56.83], [-0.11, 6.0, 55.62], [-0.12, 6.01, 52.83], [-3.4, 2.73, 51.61], [-5.69, 3.4, 48.52], [-3.4, 2.72, 47.31], [-3.4, 2.72, 44.52], [-5.69, 3.4, 43.3], [-3.39, 2.73, 40.21], [-0.11, 6.01, 39.0], [-0.12, 6.01, 36.21], [-3.4, 2.73, 35.0], [-5.69, 3.4, 31.9], [-3.41, 2.74, 30.74], [-3.53, 2.74, 27.95], [-5.84, 3.59, 26.71], [-6.37, 5.69, 56.83], [-3.08, 8.97, 55.62], [-8.04, 4.03, 52.83], [-6.37, 5.7, 51.61], [1.25, 1.42, 48.52], [-6.37, 5.69, 47.31], [-6.38, 5.69, 44.52], [1.24, 1.42, 43.3], [-6.36, 5.7, 40.21], [-8.03, 4.03, 39.0], [-8.04, 4.03, 36.21], [-6.37, 5.7, 35.0], [1.25, 1.42, 31.9], [-6.4, 5.7, 30.75], [-6.5, 5.8, 28.01], [1.18, 1.31, 26.64], [-2.4, 6.69, 56.83], [-4.07, 5.01, 55.62], [-4.08, 5.02, 52.83], [-2.4, 6.69, 51.61], [-4.7, 7.37, 48.52], [-2.41, 6.68, 47.31], [-2.41, 6.69, 44.52], [-4.7, 7.37, 43.3], [-2.4, 6.69, 40.21], [-4.07, 5.02, 39.0], [-4.08, 5.02, 36.21], [-2.4, 6.69, 35.0], [-4.7, 7.37, 31.9], [-2.37, 6.68, 30.78], [-2.03, 6.42, 28.04], [-4.33, 7.04, 27.24], [0.57, 3.71, 56.83], [-1.1, 2.04, 55.62], [-1.11, 2.05, 52.83], [0.57, 3.72, 51.61], [-1.72, 4.39, 48.52], [0.57, 3.71, 47.31], [0.56, 3.71, 44.52], [-1.73, 4.4, 43.3], [0.57, 3.72, 40.21], [-1.1, 2.05, 39.0], [-1.11, 2.05, 36.21], [0.57, 3.72, 35.0], [-1.72, 4.39, 31.9], [0.59, 3.7, 30.67], [0.72, 3.61, 27.86], [-1.62, 4.17, 26.71], [4.53, 4.7, 56.83], [2.86, 3.03, 55.62], [2.86, 3.04, 52.83], [4.53, 4.71, 51.61], [2.24, 5.39, 48.52], [4.53, 4.7, 47.31], [4.52, 4.7, 44.52], [2.23, 5.39, 43.3], [4.53, 4.71, 40.21], [2.86, 3.04, 39.0], [2.86, 3.04, 36.21], [4.53, 4.71, 35.0], [2.24, 5.39, 31.9], [4.5, 4.7, 30.52], [4.37, 4.53, 27.61], [1.98, 5.59, 26.66]], "largest_force_eV_per_A": 0.036}, "notes_on_the_results": {"warnings": ["Alone, the slab of SiO₂ has states deep in its gap, as a face that isn't fully reconstructed does. Its bare levels, the dipole and the work may therefore be far from a real surface's, and so may the line-up where the crystals hardly bond.", "The joined cell has rearranged, moving an atom of O in SiO₂ by 2.4 Å, and another search could end elsewhere.", "Alone, the slab of SiO₂ has rearranged, moving an atom of O by 2.6 Å, much as in the joined cell. Its bare levels are that slab's, and the work is measured against it."]}, "run_times": ["structure search with the learned potential PET-MAD and D3 (179 atoms): 516 s on 16 vCPUs (AMD EPYC).", "r²SCAN+rVV10 potentials and edges of a bulk crystal in our DFT code, 2 runs (8 to 12 atoms): 4 to 7 s each on 16 vCPUs (AMD EPYC).", "HSE06 band edges of a bulk crystal in our DFT code, 2 runs (8 to 12 atoms): 8 to 10 s each on 16 vCPUs (AMD EPYC).", "r²SCAN+rVV10 relaxation of a slab in our DFT code, 5 runs (80 to 179 atoms): 83 to 664 s each on 16 vCPUs (AMD EPYC, Intel Xeon).", "r²SCAN+rVV10 single point of a slab in our DFT code, 5 runs (80 to 179 atoms): 39 to 420 s each on 16 vCPUs (AMD EPYC, Intel Xeon)."]}